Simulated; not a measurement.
{"material": "F-43m InSb(110) on Fd-3m Mg₂GeO₄(110)", "family": "junctions of semiconductors and insulators", "design": {"substrate": "Mg2GeO4", "film": "InSb", "fit": 1}, "method": "One abrupt interface between two stoichiometric slabs in vacuum, at 0 K, with the film strained to the substrate. Indices are on the axes of each space group's standard setting. Each crystal was relaxed beforehand in r²SCAN+rVV10 in VASP. The learned potential PET-MAD ranked its faces and endings, and with D3 chose the arrangement, and but for magnetic metals and some other magnets set the film's thinning and inner displacements and each slab's far face, which DFT holds as they are. r²SCAN+rVV10 in our DFT code (PAW, 480 eV, dipole correction) relaxed up to 6 Å on each side of the interface, and the same atoms of each slab alone, for up to three pairs of endings. The values are those of the pair with the highest work of separation less the cost of its two cuts, which is the potential's less what the bare slabs gain in DFT. Band edges are those of the unstrained bulk crystals in HSE06, plus any spin–orbit shift from r²SCAN in VASP, lined up by the atoms' potentials in each slab's middle, and followed to the interface along any field there.", "check_against_measurements": {"summary": "The valence offsets were compared with published measurements on 103 pairs, whatever face was measured, and the conduction offsets on 40, many of them derived from measured gaps. They were 0.91 and 0.93 eV off (root mean square). Half of the valence offsets were within 0.38 eV, but 19 missed by over 1 eV, and the worst by 3.9 eV. Sorted afterwards, those with a face that is said to be made neutral by a partly filled plane, or with a warning of a field, did no better than predicting no change, and those with a gap of over 6 eV were about 1.2 eV off. The work and the dipole are unchecked. About a fifth of the library was added after this comparison: most of its magnets, ordered alloys and semimetals, every crystal of over 24 atoms, and those with Pr, Nd or a noble gas.", "properties": {"valence offset": {"bar": "missed, with a mean error in a change of 0.92 eV, against a bar of 0.35 and 1.76 for predicting no change", "least_change_taken_as_resolved": "0.95 eV"}, "conduction offset": {"bar": "missed, with a mean error in a change of 0.70 eV, against a bar of 0.35 and 1.42 for predicting no change", "least_change_taken_as_resolved": "0.95 eV"}}}, "known_limit": "Our DFT code often warns that a k-mesh, which is shifted off Γ, lacks the crystal's symmetry. For 107 bulk crystals with that warning, the HSE06 gaps were within 0.1 eV of VASP's. Its effect on the slabs is untested.", "warnings": ["Nothing tests how far the two crystals would react in time, or whether this interface could be grown. Other faces, endings or oxygen contents can give very different values."], "caution": "Some of these results are doubtful; see the notes after them.", "substrate": {"formula": "Mg2GeO4", "space_group": "Fd-3m", "lattice_lengths_A": [8.221, 8.221, 8.221], "face": "(110)", "cells_in_the_ending": 1, "outer_planes_before_relaxing": "MgO₂, Mg₂Ge₂O₄ at 1.5 Å, Mg₂O₄ at 2.9 Å (the cut goes through a plane of Mg₂O₄, and leaves it partly filled, with MgO₂)", "on_the_relaxed_bare_face": "each element's outermost atom lies at a depth of 0.0 Å for Mg, 0.1 Å for O and 1.2 Å for Ge", "hse06_gap_eV": 5.25, "r2scan_rvv10_gap_without_spin_orbit_coupling_eV": 4.12, "spin_orbit_coupling_included": true, "bare_ionisation_energy_eV": 8.11, "bare_electron_affinity_eV": 2.86}, "film": {"formula": "InSb", "space_group": "F-43m", "lattice_lengths_A": [6.528, 6.528, 6.528], "face": "(110)", "cells_in_the_ending": 1, "outer_planes_before_relaxing": "InSb, InSb at 2.3 Å", "on_the_relaxed_bare_face": "each element's outermost atom lies at a depth of 0.0 Å for Sb and 0.8 Å for In", "note": "The lattice lengths are the unstrained crystal's, and the bare levels the strained film's.", "hse06_gap_eV": 0.09, "r2scan_rvv10_gap_without_spin_orbit_coupling_eV": 0.09, "spin_orbit_coupling_included": true, "bare_ionisation_energy_eV": 4.67, "bare_electron_affinity_eV": 4.58}, "fit": "3 cells of InSb(110) on 2 of Mg₂GeO₄(110), with [1-1-2] along [001], in 95.6 Å² and 256 atoms; the film is strained by +2.8% and +2.8% in the plane and −1.8% along its normal", "values": {"valence_offset_eV": 3.73, "conduction_offset_eV": -1.44, "work_of_separation_J_per_m2": 0.98, "shortest_distance_across_A": 2.1, "interface_dipole_eV": 0.29, "alignment": "straddling (type I), with the lower conduction edge in InSb and the higher valence edge in InSb"}, "standard_errors": {}, "definitions": {"valence_offset_eV": "The film's valence edge less the substrate's.", "conduction_offset_eV": "The film's conduction edge less the substrate's.", "work_of_separation_J_per_m2": "The energy to part the interface into two relaxed slabs, with the film still strained.", "shortest_distance_across_A": "The shortest distance between an atom of the substrate and one of the film.", "interface_dipole_eV": "How far joining raises the film's levels against the substrate's, from where a common vacuum level puts them."}, "search": ["the learned potential PET-MAD, with D3's dispersion, relaxed 32 placings of 2 pairs of endings, and has a work of separation of 0.98 J/m² for this one", "Mg₂GeO₄ ends, before relaxing and in one cell of its face, in MgO₂, Mg₂Ge₂O₄ at 1.5 Å, Mg₂O₄ at 2.9 Å (the cut goes through a plane of Mg₂O₄, and leaves it partly filled, with MgO₂)", "InSb ends, before relaxing and in one cell of its face, in InSb, InSb at 2.3 Å"], "other_endings": ["in the same DFT with Mg₂GeO₄ ending in another arrangement of the same planes, which ranks 0.12 J/m² behind: valence offset +4.11 eV, conduction offset −1.05 eV, dipole +0.88 eV and work of separation 0.83 J/m², with a bare ionisation energy of 7.90 eV for Mg₂GeO₄ and Sb–O nearest across (its joined cell's furthest atom, of In, moved 2.04 Å; less sure, for a rearranged joined cell and a rearranged bare slab)"], "bonding": "shortest distance across 2.10 Å (In–O, the film's atom first); contacts within 1.17 times their covalent radii and 0.7 Å of both atoms' shortest: In–O 5.2 per nm² at 2.10–2.39 Å, Sb–O 1.0 per nm² at 2.19 Å, In–Ge 1.0 per nm² at 2.64 Å, Sb–Ge 1.0 per nm² at 2.68 Å, Sb–Mg 2.1 per nm² at 2.89–2.96 Å", "structure": {"cell_A": [[0.0, 8.221, 0.0], [-11.626, 0.0, 0.0], [0.0, 0.0, 56.0]], "symbols": "O Mg O Mg Mg Ge Ge O O O O O O Mg Mg O O Mg Mg Ge Ge O O O O O O Mg Mg O O Mg Mg Ge Ge O O O O O O Mg Mg O O Mg Mg Ge Ge O O O O O O Mg Mg O O Mg Mg Ge Ge O O O O O O Mg Mg O O Mg Mg Ge Ge O O O O O O Mg Mg O O Mg Mg Ge Ge O O O O O Mg O O Mg O Mg Mg Ge Ge O O O O O O Mg Mg O O Mg Mg Ge Ge O O O O O O Mg Mg O O Mg Mg Ge Ge O O O O O O Mg Mg O O Mg Mg Ge Ge O O O O O O Mg Mg O O Mg Mg Ge Ge O O O O O O Mg Mg O O Mg Mg Ge Ge O O O O O O Mg Mg O O Mg Mg Ge Ge O O O O O Mg O In Sb In Sb In Sb In Sb In Sb In Sb In Sb In Sb In Sb In Sb In Sb In Sb In Sb In Sb In Sb In Sb In Sb In Sb In Sb In Sb In Sb In Sb In Sb In Sb In Sb In Sb In Sb In Sb In Sb In Sb", "substrate_atoms": 196, "positions_from_the_learned_potential_A": [[-2.91, 1.04, 6.84], [-2.91, 7.4, 6.87], [-2.91, 5.51, 6.93], [-4.22, 5.01, 8.25], [-1.59, 5.01, 8.24], [-11.63, 8.01, 8.72], [-2.91, 2.06, 8.23], [-1.48, 3.07, 8.33], [-1.41, 7.19, 8.25], [-4.34, 3.07, 8.33], [-4.4, 7.19, 8.25], [-2.91, 5.16, 9.8], [-5.81, 5.19, 9.65], [-5.81, 3.1, 9.62], [-2.91, 7.17, 9.76], [-2.91, 0.98, 9.76], [-5.81, 1.07, 9.83], [-1.49, 1.07, 11.23], [-4.32, 1.07, 11.23], [-2.91, 4.1, 11.21], [-0.0, 6.11, 11.19], [-4.39, 7.19, 11.17], [-4.38, 3.1, 11.22], [-1.42, 7.2, 11.17], [-1.44, 3.1, 11.22], [-5.81, 1.03, 12.66], [-2.91, 1.03, 12.66], [-2.91, 7.19, 12.66], [-0.0, 3.08, 12.66], [-0.0, 5.14, 12.67], [-2.91, 5.14, 12.67], [-4.36, 5.14, 14.12], [-1.45, 5.14, 14.12], [-5.81, 0.0, 14.12], [-2.91, 2.06, 14.12], [-1.45, 3.08, 14.12], [-1.46, 7.19, 14.12], [-4.36, 3.08, 14.12], [-4.36, 7.19, 14.12], [-2.91, 5.14, 15.57], [-0.0, 5.14, 15.57], [-0.0, 3.08, 15.57], [-2.91, 7.19, 15.57], [-2.91, 1.03, 15.57], [-0.0, 1.03, 15.57], [-1.45, 1.03, 17.02], [-4.36, 1.03, 17.02], [-2.91, 4.11, 17.02], [-5.81, 6.17, 17.02], [-4.36, 7.2, 17.02], [-4.36, 3.08, 17.02], [-1.46, 7.2, 17.02], [-1.45, 3.08, 17.02], [-0.0, 1.03, 18.47], [-2.91, 1.03, 18.47], [-2.91, 7.19, 18.48], [-5.81, 3.08, 18.48], [-5.81, 5.14, 18.48], [-2.91, 5.14, 18.48], [-4.36, 5.14, 19.93], [-1.45, 5.14, 19.93], [-5.81, 0.0, 19.93], [-2.91, 2.06, 19.93], [-1.45, 3.08, 19.93], [-1.46, 7.19, 19.93], [-4.36, 3.08, 19.93], [-4.36, 7.19, 19.93], [-2.91, 5.14, 21.38], [-5.81, 5.14, 21.38], [-5.81, 3.08, 21.38], [-2.91, 7.19, 21.38], [-2.91, 1.03, 21.39], [-5.81, 1.03, 21.39], [-1.45, 1.03, 22.83], [-4.37, 1.02, 22.86], [-2.92, 4.09, 22.8], [-5.81, 6.14, 22.87], [-4.37, 7.19, 22.85], [-4.38, 3.07, 22.87], [-1.46, 7.2, 22.83], [-1.46, 3.08, 22.84], [-5.82, 0.98, 24.41], [-2.9, 1.04, 24.32], [-2.91, 7.21, 24.28], [-5.79, 3.04, 24.45], [-5.81, 5.14, 24.38], [-2.91, 5.15, 24.23], [-4.23, 5.1, 25.72], [-1.51, 5.17, 25.62], [-5.84, 8.15, 25.88], [-2.86, 2.17, 25.7], [-1.42, 3.16, 25.78], [-1.42, 7.22, 25.75], [-4.31, 3.13, 25.84], [-4.36, 7.14, 25.77], [-2.79, 5.46, 27.14], [-2.89, 7.41, 27.09], [-2.79, 1.16, 27.21], [-8.72, 1.04, 6.84], [-8.72, 7.4, 6.87], [-8.72, 5.51, 6.93], [-10.04, 5.01, 8.25], [-7.41, 5.01, 8.24], [-5.81, 8.01, 8.72], [-8.72, 2.06, 8.23], [-7.29, 3.07, 8.33], [-7.22, 7.19, 8.25], [-10.15, 3.07, 8.33], [-10.21, 7.19, 8.25], [-8.72, 5.16, 9.8], [-0.0, 5.19, 9.65], [-0.0, 3.1, 9.62], [-8.72, 7.17, 9.76], [-8.72, 0.98, 9.76], [-0.0, 1.07, 9.83], [-7.3, 1.07, 11.23], [-10.14, 1.07, 11.23], [-8.72, 4.1, 11.21], [-5.81, 6.11, 11.19], [-10.21, 7.19, 11.17], [-10.19, 3.1, 11.22], [-7.23, 7.2, 11.17], [-7.25, 3.1, 11.22], [0.0, 1.03, 12.66], [-8.72, 1.03, 12.66], [-8.72, 7.19, 12.66], [-5.81, 3.08, 12.66], [-5.81, 5.14, 12.67], [-8.72, 5.14, 12.67], [-10.17, 5.14, 14.12], [-7.27, 5.14, 14.12], [0.0, 0.0, 14.12], [-8.72, 2.06, 14.12], [-7.26, 3.08, 14.12], [-7.27, 7.19, 14.12], [-10.18, 3.08, 14.12], [-10.17, 7.19, 14.12], [-8.72, 5.14, 15.57], [-5.81, 5.14, 15.57], [-5.81, 3.08, 15.57], [-8.72, 7.19, 15.57], [-8.72, 1.03, 15.57], [-5.81, 1.03, 15.57], [-7.27, 1.03, 17.02], [-10.17, 1.03, 17.02], [-8.72, 4.11, 17.02], [0.0, 6.17, 17.02], [-10.17, 7.2, 17.02], [-10.18, 3.08, 17.02], [-7.27, 7.2, 17.02], [-7.26, 3.08, 17.02], [-5.81, 1.03, 18.47], [-8.72, 1.03, 18.47], [-8.72, 7.19, 18.48], [0.0, 3.08, 18.48], [0.0, 5.14, 18.48], [-8.72, 5.14, 18.48], [-10.17, 5.14, 19.93], [-7.27, 5.14, 19.93], [0.0, 0.0, 19.93], [-8.72, 2.06, 19.93], [-7.26, 3.08, 19.93], [-7.27, 7.19, 19.93], [-10.18, 3.08, 19.93], [-10.17, 7.19, 19.93], [-8.72, 5.14, 21.38], [0.0, 5.14, 21.38], [0.0, 3.08, 21.38], [-8.72, 7.19, 21.38], [-8.72, 1.03, 21.39], [0.0, 1.03, 21.39], [-7.25, 1.02, 22.83], [-10.18, 1.03, 22.82], [-8.71, 4.08, 22.79], [-0.01, 6.18, 22.82], [-10.18, 7.19, 22.83], [-10.17, 3.09, 22.83], [-7.25, 7.18, 22.84], [-7.24, 3.08, 22.87], [-0.0, 1.05, 24.23], [-8.69, 1.02, 24.23], [-8.72, 7.2, 24.27], [-0.01, 3.07, 24.32], [-0.02, 5.15, 24.28], [-8.72, 5.14, 24.22], [-10.15, 5.16, 25.57], [-7.4, 5.07, 25.7], [-0.0, 0.11, 25.78], [-8.66, 2.12, 25.62], [-7.26, 3.13, 25.8], [-7.32, 7.08, 25.77], [-10.14, 3.13, 25.67], [-10.23, 7.18, 25.72], [-8.98, 5.38, 27.22], [-8.82, 7.41, 27.14], [-8.93, 1.17, 27.06], [-1.14, 0.68, 48.36], [-10.05, 0.96, 49.16], [-1.42, 5.21, 46.73], [-2.42, 2.51, 46.66], [-1.4, 1.06, 44.42], [-10.15, 1.1, 44.42], [-1.4, 5.18, 42.15], [-2.4, 2.47, 42.15], [-1.4, 1.06, 39.88], [-10.15, 1.1, 39.88], [-1.4, 5.18, 37.62], [-2.4, 2.47, 37.62], [-1.4, 1.06, 35.35], [-10.15, 1.1, 35.35], [-1.4, 5.18, 33.08], [-2.4, 2.47, 33.08], [-1.04, 0.91, 31.13], [-9.92, 0.81, 30.56], [-1.67, 4.8, 28.79], [-2.59, 2.15, 29.04], [-5.01, 6.16, 48.36], [-2.3, 6.44, 49.16], [-5.3, 2.47, 46.73], [-6.3, 7.99, 46.66], [-5.28, 6.55, 44.42], [-2.4, 6.58, 44.42], [-5.28, 2.43, 42.15], [-6.27, 7.95, 42.15], [-5.28, 6.55, 39.88], [-2.4, 6.58, 39.88], [-5.28, 2.43, 37.62], [-6.27, 7.95, 37.62], [-5.28, 6.55, 35.35], [-2.4, 6.58, 35.35], [-5.28, 2.43, 33.08], [-6.27, 7.95, 33.08], [-5.14, 6.79, 30.74], [-2.33, 6.59, 30.84], [-5.36, 2.37, 29.36], [-6.41, 8.2, 28.56], [-8.89, 3.42, 48.36], [-6.18, 3.7, 49.16], [-9.17, 7.95, 46.73], [-10.17, 5.25, 46.66], [-9.15, 3.8, 44.42], [-6.27, 3.84, 44.42], [-9.15, 7.92, 42.15], [-10.15, 5.21, 42.15], [-9.15, 3.8, 39.88], [-6.27, 3.84, 39.88], [-9.15, 7.92, 37.62], [-10.15, 5.21, 37.62], [-9.15, 3.8, 35.35], [-6.27, 3.84, 35.35], [-9.15, 7.92, 33.08], [-10.15, 5.21, 33.08], [-9.2, 3.52, 31.06], [-6.42, 4.19, 31.06], [-10.91, 1.99, 27.59], [-10.3, 4.59, 28.6]], "relaxed_positions_A": [[-2.91, 1.04, 6.84], [-2.91, 7.4, 6.87], [-2.91, 5.51, 6.93], [-4.22, 5.01, 8.25], [-1.59, 5.01, 8.24], [-11.63, 8.01, 8.72], [-2.91, 2.06, 8.23], [-1.48, 3.07, 8.33], [-1.41, 7.19, 8.25], [-4.34, 3.07, 8.33], [-4.4, 7.19, 8.25], [-2.91, 5.16, 9.8], [-5.81, 5.19, 9.65], [-5.81, 3.1, 9.62], [-2.91, 7.17, 9.76], [-2.91, 0.98, 9.76], [-5.81, 1.07, 9.83], [-1.49, 1.07, 11.23], [-4.32, 1.07, 11.23], [-2.91, 4.1, 11.21], [-0.0, 6.11, 11.19], [-4.39, 7.19, 11.17], [-4.38, 3.1, 11.22], [-1.42, 7.2, 11.17], [-1.44, 3.1, 11.22], [-5.81, 1.03, 12.66], [-2.91, 1.03, 12.66], [-2.91, 7.19, 12.66], [0.0, 3.08, 12.66], [0.0, 5.14, 12.67], [-2.91, 5.14, 12.67], [-4.36, 5.14, 14.12], [-1.45, 5.14, 14.12], [-5.81, 0.0, 14.12], [-2.91, 2.06, 14.12], [-1.45, 3.08, 14.12], [-1.46, 7.19, 14.12], [-4.36, 3.08, 14.12], [-4.36, 7.19, 14.12], [-2.91, 5.14, 15.57], [0.0, 5.14, 15.57], [0.0, 3.08, 15.57], [-2.91, 7.19, 15.57], [-2.91, 1.03, 15.57], [0.0, 1.03, 15.57], [-1.45, 1.03, 17.02], [-4.36, 1.03, 17.02], [-2.91, 4.11, 17.02], [-5.81, 6.17, 17.02], [-4.36, 7.2, 17.02], [-4.36, 3.08, 17.02], [-1.46, 7.2, 17.02], [-1.45, 3.08, 17.02], [0.0, 1.03, 18.47], [-2.91, 1.03, 18.47], [-2.91, 7.19, 18.48], [-5.81, 3.08, 18.48], [-5.81, 5.14, 18.48], [-2.91, 5.14, 18.48], [-4.36, 5.14, 19.93], [-1.45, 5.14, 19.93], [-5.81, 0.0, 19.93], [-2.91, 2.06, 19.93], [-1.45, 3.08, 19.93], [-1.46, 7.19, 19.93], [-4.36, 3.08, 19.93], [-4.36, 7.19, 19.93], [-2.91, 5.14, 21.38], [-5.81, 5.14, 21.38], [-5.81, 3.08, 21.38], [-2.91, 7.19, 21.38], [-2.91, 1.03, 21.39], [-5.81, 1.03, 21.39], [-1.45, 1.02, 22.86], [-4.35, 1.03, 22.87], [-2.9, 4.11, 22.82], [-5.8, 6.16, 22.84], [-4.35, 7.2, 22.86], [-4.36, 3.08, 22.86], [-1.46, 7.19, 22.85], [-1.45, 3.08, 22.84], [-5.81, 1.03, 24.35], [-2.91, 1.04, 24.36], [-2.88, 7.21, 24.32], [-5.77, 3.05, 24.41], [-5.76, 5.13, 24.31], [-2.86, 5.15, 24.25], [-4.23, 5.12, 25.7], [-1.46, 5.15, 25.76], [-5.85, 8.22, 25.84], [-2.92, 2.15, 25.77], [-1.44, 3.11, 25.81], [-1.42, 7.23, 25.82], [-4.35, 3.16, 25.81], [-4.39, 7.18, 25.79], [-2.9, 5.45, 27.12], [-2.92, 7.42, 27.19], [-2.99, 1.2, 27.3], [-8.72, 1.04, 6.84], [-8.72, 7.4, 6.87], [-8.72, 5.51, 6.93], [-10.04, 5.01, 8.25], [-7.41, 5.01, 8.24], [-5.81, 8.01, 8.72], [-8.72, 2.06, 8.23], [-7.29, 3.07, 8.33], [-7.22, 7.19, 8.25], [-10.15, 3.07, 8.33], [-10.21, 7.19, 8.25], [-8.72, 5.16, 9.8], [-0.0, 5.19, 9.65], [-0.0, 3.1, 9.62], [-8.72, 7.17, 9.76], [-8.72, 0.98, 9.76], [-0.0, 1.07, 9.83], [-7.3, 1.07, 11.23], [-10.14, 1.07, 11.23], [-8.72, 4.1, 11.21], [-5.81, 6.11, 11.19], [-10.21, 7.19, 11.17], [-10.19, 3.1, 11.22], [-7.23, 7.2, 11.17], [-7.25, 3.1, 11.22], [0.0, 1.03, 12.66], [-8.72, 1.03, 12.66], [-8.72, 7.19, 12.66], [-5.81, 3.08, 12.66], [-5.81, 5.14, 12.67], [-8.72, 5.14, 12.67], [-10.17, 5.14, 14.12], [-7.27, 5.14, 14.12], [0.0, 0.0, 14.12], [-8.72, 2.06, 14.12], [-7.26, 3.08, 14.12], [-7.27, 7.19, 14.12], [-10.18, 3.08, 14.12], [-10.17, 7.19, 14.12], [-8.72, 5.14, 15.57], [-5.81, 5.14, 15.57], [-5.81, 3.08, 15.57], [-8.72, 7.19, 15.57], [-8.72, 1.03, 15.57], [-5.81, 1.03, 15.57], [-7.27, 1.03, 17.02], [-10.17, 1.03, 17.02], [-8.72, 4.11, 17.02], [0.0, 6.17, 17.02], [-10.17, 7.2, 17.02], [-10.18, 3.08, 17.02], [-7.27, 7.2, 17.02], [-7.26, 3.08, 17.02], [-5.81, 1.03, 18.47], [-8.72, 1.03, 18.47], [-8.72, 7.19, 18.48], [0.0, 3.08, 18.48], [0.0, 5.14, 18.48], [-8.72, 5.14, 18.48], [-10.17, 5.14, 19.93], [-7.27, 5.14, 19.93], [0.0, 0.0, 19.93], [-8.72, 2.06, 19.93], [-7.26, 3.08, 19.93], [-7.27, 7.19, 19.93], [-10.18, 3.08, 19.93], [-10.17, 7.19, 19.93], [-8.72, 5.14, 21.38], [0.0, 5.14, 21.38], [0.0, 3.08, 21.38], [-8.72, 7.19, 21.38], [-8.72, 1.03, 21.39], [0.0, 1.03, 21.39], [-7.24, 1.01, 22.83], [-10.19, 1.02, 22.81], [-8.73, 4.08, 22.8], [-0.01, 6.16, 22.86], [-10.18, 7.18, 22.83], [-10.18, 3.08, 22.82], [-7.26, 7.17, 22.83], [-7.26, 3.08, 22.88], [0.02, 1.01, 24.26], [-8.71, 1.0, 24.2], [-8.77, 7.19, 24.27], [-0.04, 3.09, 24.33], [0.01, 5.16, 24.34], [-8.75, 5.13, 24.22], [-10.06, 5.11, 25.8], [-7.31, 5.17, 25.52], [0.04, 0.06, 25.82], [-8.74, 2.08, 25.57], [-7.29, 3.1, 25.8], [-7.29, 7.17, 25.65], [-10.16, 3.12, 25.65], [-10.15, 7.15, 25.83], [-8.38, 5.22, 27.17], [-8.63, 7.34, 27.2], [-9.01, 1.23, 27.08], [-1.64, 0.92, 48.15], [-10.55, 1.2, 48.95], [-1.92, 5.45, 46.53], [-2.92, 2.75, 46.46], [-1.91, 1.3, 44.21], [-10.65, 1.34, 44.21], [-1.91, 5.41, 41.95], [-2.9, 2.71, 41.95], [-1.91, 1.3, 39.68], [-10.65, 1.34, 39.68], [-1.91, 5.41, 37.41], [-2.9, 2.71, 37.41], [-1.91, 1.3, 35.15], [-10.65, 1.34, 35.15], [-1.91, 5.41, 32.88], [-2.9, 2.71, 32.88], [-1.56, 1.26, 30.76], [-10.37, 1.14, 30.44], [-2.33, 4.59, 28.94], [-3.67, 2.15, 29.15], [-5.52, 6.4, 48.15], [-2.8, 6.68, 48.95], [-5.8, 2.71, 46.53], [-6.8, 8.23, 46.46], [-5.78, 6.78, 44.21], [-2.9, 6.82, 44.21], [-5.78, 2.67, 41.95], [-6.78, 8.19, 41.95], [-5.78, 6.78, 39.68], [-2.9, 6.82, 39.68], [-5.78, 2.67, 37.41], [-6.78, 8.19, 37.41], [-5.78, 6.78, 35.15], [-2.9, 6.82, 35.15], [-5.78, 2.67, 32.88], [-6.78, 8.19, 32.88], [-5.63, 7.03, 30.54], [-2.8, 6.82, 30.63], [-7.46, 3.47, 28.08], [-6.45, 8.82, 28.38], [-9.39, 3.66, 48.15], [-6.68, 3.94, 48.95], [-9.67, 8.19, 46.53], [-10.68, 5.49, 46.46], [-9.66, 4.04, 44.21], [-6.78, 4.08, 44.21], [-9.66, 8.15, 41.95], [-10.65, 5.45, 41.95], [-9.66, 4.04, 39.68], [-6.78, 4.08, 39.68], [-9.66, 8.15, 37.41], [-10.65, 5.45, 37.41], [-9.66, 4.04, 35.15], [-6.78, 4.08, 35.15], [-9.66, 8.15, 32.88], [-10.65, 5.45, 32.88], [-9.71, 3.9, 30.78], [-6.83, 4.37, 30.69], [-11.15, 2.03, 27.53], [-11.2, 4.66, 28.49]], "largest_force_eV_per_A": 0.051}, "notes_on_the_results": {"warnings": ["Mg₂GeO₄'s bare levels, and so the dipole, are those of its partly filled plane, and may be far from a real surface's. So may the line-up, where the crystals hardly bond.", "r²SCAN inverts InSb's bands, at least with spin–orbit coupling, so its shifts are those of its p and s levels at Γ, which were told apart once beforehand. Its edges are less sure for that.", "The joined cell has rearranged, moving an atom of In in InSb by 2.7 Å, and another search could end elsewhere.", "Alone, the slab of Mg₂GeO₄ has rearranged, moving an atom of O by 1.5 Å. Its bare levels are that slab's, and the work is measured against it."]}, "run_times": ["structure search with the learned potential PET-MAD and D3 (256 atoms): 1,320 s on 16 vCPUs (AMD EPYC).", "r²SCAN+rVV10 potentials and edges of a bulk crystal in our DFT code, 2 runs (2 to 14 atoms): 4 to 5 s each on 16 vCPUs (AMD EPYC).", "HSE06 band edges of a bulk crystal in our DFT code, 2 runs (2 to 14 atoms): 6 to 12 s each on 16 vCPUs (AMD EPYC).", "r²SCAN+rVV10 relaxation of a slab in our DFT code, 7 runs (60 to 256 atoms): 80 to 3,977 s each on 16 vCPUs (Intel Xeon).", "r²SCAN+rVV10 single point of a slab in our DFT code, 5 runs (60 to 256 atoms): 74 to 989 s each on 16 vCPUs (Intel Xeon)."]}